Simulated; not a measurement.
{"material": "Pnma Sb₂Se₃(100) on Fm-3m GeTe(100)", "family": "junctions of semiconductors and insulators", "design": {"substrate": "GeTe Fm-3m", "film": "Sb2Se3", "fit": 1}, "method": "One abrupt interface between two stoichiometric slabs in vacuum, at 0 K, with the film strained to the substrate. Indices are on the axes of each space group's standard setting. Each crystal was relaxed beforehand in r²SCAN+rVV10 in VASP. The learned potential PET-MAD ranked its faces and endings, and with D3 chose the arrangement, and but for magnetic metals and some other magnets set the film's thinning and inner displacements and each slab's far face, which DFT holds as they are. r²SCAN+rVV10 in our DFT code (PAW, 480 eV, dipole correction) relaxed up to 6 Å on each side of the interface, and the same atoms of each slab alone, for up to three pairs of endings. The values are those of the pair with the highest work of separation less the cost of its two cuts, which is the potential's less what the bare slabs gain in DFT. Band edges are those of the unstrained bulk crystals in HSE06, plus any spin–orbit shift from r²SCAN in VASP, lined up by the atoms' potentials in each slab's middle, and followed to the interface along any field there.", "check_against_measurements": {"summary": "The valence offsets were compared with published measurements on 103 pairs, whatever face was measured, and the conduction offsets on 40, many of them derived from measured gaps. They were 0.91 and 0.93 eV off (root mean square). Half of the valence offsets were within 0.38 eV, but 19 missed by over 1 eV, and the worst by 3.9 eV. Sorted afterwards, those with a face that is said to be made neutral by a partly filled plane, or with a warning of a field, did no better than predicting no change, and those with a gap of over 6 eV were about 1.2 eV off. The work and the dipole are unchecked. About a fifth of the library was added after this comparison: most of its magnets, ordered alloys and semimetals, every crystal of over 24 atoms, and those with Pr, Nd or a noble gas.", "properties": {"valence offset": {"bar": "missed, with a mean error in a change of 0.92 eV, against a bar of 0.35 and 1.76 for predicting no change", "least_change_taken_as_resolved": "0.95 eV"}, "conduction offset": {"bar": "missed, with a mean error in a change of 0.70 eV, against a bar of 0.35 and 1.42 for predicting no change", "least_change_taken_as_resolved": "0.95 eV"}}}, "known_limit": "Our DFT code often warns that a k-mesh, which is shifted off Γ, lacks the crystal's symmetry. For 107 bulk crystals with that warning, the HSE06 gaps were within 0.1 eV of VASP's. Its effect on the slabs is untested.", "warnings": ["Spin–orbit coupling may close or invert GeTe's gap, which these edges don't allow for, so they may be out by a few tenths of an eV.", "Nothing tests how far the two crystals would react in time, or whether this interface could be grown. Other faces, endings or oxygen contents can give very different values."], "caution": "Some of these results are doubtful; see the notes after them.", "substrate": {"formula": "GeTe", "space_group": "Fm-3m", "lattice_lengths_A": [5.945, 5.945, 5.945], "face": "(100)", "cells_in_the_ending": 1, "outer_planes_before_relaxing": "GeTe, GeTe at 3.0 Å", "on_the_relaxed_bare_face": "each element's outermost atom lies at a depth of 0.0 Å for Te and 0.2 Å for Ge", "hse06_gap_eV": 0.28, "r2scan_rvv10_gap_without_spin_orbit_coupling_eV": 0.12, "spin_orbit_coupling_included": true, "bare_ionisation_energy_eV": 4.32, "bare_electron_affinity_eV": 4.04}, "film": {"formula": "Sb2Se3", "space_group": "Pnma", "lattice_lengths_A": [11.993, 3.991, 11.636], "face": "(100)", "cells_in_the_ending": 1, "outer_planes_before_relaxing": "Se, SbSe at 0.9 Å, SbSe at 2.0 Å, SbSe at 3.0 Å", "on_the_relaxed_bare_face": "each element's outermost atom lies at a depth of 0.0 Å for Se and 0.8 Å for Sb", "note": "The lattice lengths are the unstrained crystal's, and the bare levels the strained film's.", "hse06_gap_eV": 1.34, "r2scan_rvv10_gap_without_spin_orbit_coupling_eV": 1.12, "spin_orbit_coupling_included": true, "bare_ionisation_energy_eV": 5.48, "bare_electron_affinity_eV": 4.14}, "fit": "3 cells of Sb₂Se₃(100) on 8 of GeTe(100), with [010] along [001], in 141.4 Å² and 248 atoms; the film is strained by +2.2% and −0.7% in the plane and −0.4% along its normal", "values": {"valence_offset_eV": -1.24, "conduction_offset_eV": -0.18, "work_of_separation_J_per_m2": 0.27, "shortest_distance_across_A": 2.98, "interface_dipole_eV": -0.08, "alignment": "staggered (type II), with the lower conduction edge in Sb₂Se₃ and the higher valence edge in GeTe"}, "standard_errors": {"valence_offset_eV": 0.2, "conduction_offset_eV": 0.2, "interface_dipole_eV": 0.2}, "definitions": {"valence_offset_eV": "The film's valence edge less the substrate's.", "conduction_offset_eV": "The film's conduction edge less the substrate's.", "work_of_separation_J_per_m2": "The energy to part the interface into two relaxed slabs, with the film still strained.", "shortest_distance_across_A": "The shortest distance between an atom of the substrate and one of the film.", "interface_dipole_eV": "How far joining raises the film's levels against the substrate's, from where a common vacuum level puts them.", "standard_errors": "Rough allowances for tied endings, a field in a slab, charge in r²SCAN's bands or a semimetal's gap on the k-mesh. They aren't statistical, and leave out the method's own error."}, "search": ["the learned potential PET-MAD, with D3's dispersion, relaxed 32 placings, and has a work of separation of 0.27 J/m² for this one", "GeTe ends, before relaxing and in one cell of its face, in GeTe, GeTe at 3.0 Å", "Sb₂Se₃ ends, before relaxing and in one cell of its face, in Se, SbSe at 0.9 Å, SbSe at 2.0 Å, SbSe at 3.0 Å"], "other_endings": [], "bonding": "shortest distance across 2.98 Å (Se–Ge, the film's atom first); contacts within 1.17 times their covalent radii and 0.7 Å of both atoms' shortest: none", "structure": {"cell_A": [[8.407, 8.407, 0.0], [-8.407, 8.407, 0.0], [0.0, 0.0, 60.48]], "symbols": "Ge Te Ge Te Ge Te Ge Te Ge Te Ge Te Ge Te Ge Te Ge Te Ge Te Ge Te Ge Te Ge Te Ge Te Ge Te Ge Te Ge Te Ge Te Ge Te Ge Te Ge Te Ge Te Ge Te Ge Te Ge Te Ge Te Ge Te Ge Te Ge Te Ge Te Ge Te Ge Te Ge Te Ge Te Ge Te Ge Te Ge Te Ge Te Ge Te Ge Te Ge Te Ge Te Ge Te Ge Te Ge Te Ge Te Ge Te Ge Te Ge Te Ge Te Ge Te Ge Te Ge Te Ge Te Ge Te Ge Te Ge Te Ge Te Ge Te Ge Te Ge Te Ge Te Ge Te Ge Te Se Sb Se Se Sb Sb Se Se Sb Se Se Sb Se Se Sb Sb Se Se Sb Se Se Sb Se Se Sb Sb Se Se Sb Se Se Sb Se Se Sb Sb Se Se Sb Se Se Sb Se Se Sb Sb Se Se Sb Se Se Sb Se Se Sb Sb Se Se Sb Se Se Sb Se Se Sb Sb Se Se Sb Se Se Sb Se Se Sb Sb Se Se Sb Se Se Sb Se Se Sb Sb Se Se Sb Se Se Sb Se Se Sb Sb Se Se Sb Se Se Sb Se Se Sb Sb Se Se Sb Se Se Sb Se Se Sb Sb Se Se Sb Se", "substrate_atoms": 128, "positions_from_the_learned_potential_A": [[-2.1, 6.47, 7.1], [4.2, 12.49, 6.92], [-4.21, 4.3, 9.76], [-2.1, 6.2, 9.88], [-2.1, 6.31, 12.9], [-4.2, 4.2, 12.9], [4.2, 12.61, 15.87], [-2.1, 6.31, 15.87], [-2.1, 6.31, 18.85], [4.2, 12.61, 18.85], [4.2, 12.61, 21.82], [-2.1, 6.31, 21.82], [-2.19, 6.28, 24.98], [-4.14, 4.25, 24.86], [3.97, 12.65, 27.66], [-1.94, 6.26, 27.82], [-2.1, 10.68, 7.1], [-4.2, 8.29, 6.92], [-4.21, 8.5, 9.76], [-2.1, 10.41, 9.88], [-2.1, 10.51, 12.9], [-4.2, 8.41, 12.9], [-4.2, 8.41, 15.87], [-2.1, 10.51, 15.87], [-2.1, 10.51, 18.85], [-4.2, 8.41, 18.85], [-4.2, 8.41, 21.82], [-2.1, 10.51, 21.82], [-2.07, 10.36, 24.94], [-4.09, 8.39, 24.86], [-4.4, 8.34, 27.7], [-1.99, 10.47, 27.72], [2.1, 2.27, 7.1], [0.0, 16.69, 6.92], [-0.0, 0.09, 9.76], [-6.3, 10.41, 9.88], [2.1, 2.1, 12.9], [0.0, 0.0, 12.9], [0.0, 0.0, 15.87], [2.1, 2.1, 15.87], [2.1, 2.1, 18.85], [0.0, 0.0, 18.85], [0.0, 0.0, 21.82], [2.1, 2.1, 21.82], [2.05, 2.11, 24.92], [-8.33, 8.47, 24.89], [8.15, 8.41, 27.68], [-6.15, 10.51, 27.7], [2.1, 6.47, 7.1], [0.0, 4.08, 6.92], [-0.0, 4.3, 9.76], [2.1, 6.2, 9.88], [2.1, 6.31, 12.9], [0.0, 4.2, 12.9], [-0.0, 4.2, 15.87], [2.1, 6.31, 15.87], [2.1, 6.31, 18.85], [-0.0, 4.2, 18.85], [-0.0, 4.2, 21.82], [2.1, 6.31, 21.82], [2.17, 6.12, 24.97], [0.11, 4.19, 24.86], [-0.16, 4.14, 27.66], [2.22, 6.29, 27.85], [2.1, 10.68, 7.1], [0.0, 8.29, 6.92], [-0.0, 8.5, 9.76], [2.1, 10.41, 9.88], [2.1, 10.51, 12.9], [-0.0, 8.41, 12.9], [-0.0, 8.41, 15.87], [2.1, 10.51, 15.87], [2.1, 10.51, 18.85], [-0.0, 8.41, 18.85], [0.0, 8.41, 21.82], [2.1, 10.51, 21.82], [2.05, 10.43, 24.96], [0.07, 8.44, 24.88], [0.09, 8.11, 27.69], [2.07, 10.67, 27.82], [-6.3, 6.47, 7.1], [0.0, 12.49, 6.92], [-0.0, 12.7, 9.76], [2.1, 14.61, 9.88], [2.1, 14.71, 12.9], [0.0, 12.61, 12.9], [0.0, 12.61, 15.87], [2.1, 14.71, 15.87], [2.1, 14.71, 18.85], [0.0, 12.61, 18.85], [0.0, 12.61, 21.82], [2.1, 14.71, 21.82], [1.97, 14.73, 24.96], [-0.01, 12.72, 24.85], [-0.06, 12.42, 27.68], [-6.26, 6.35, 27.74], [6.31, 6.47, 7.1], [-4.2, 12.49, 6.92], [4.2, 4.3, 9.76], [-2.1, 14.61, 9.88], [-2.1, 14.71, 12.9], [4.2, 4.2, 12.9], [-4.2, 12.61, 15.87], [-2.1, 14.71, 15.87], [-2.1, 14.71, 18.85], [-4.2, 12.61, 18.85], [-4.2, 12.61, 21.82], [-2.1, 14.71, 21.82], [-2.17, 14.61, 24.87], [-4.14, 12.65, 24.75], [-4.04, 12.3, 27.93], [6.2, 6.43, 27.67], [-2.1, 2.27, 7.1], [4.2, 8.29, 6.92], [4.2, 8.5, 9.76], [6.31, 10.41, 9.88], [6.31, 10.51, 12.9], [4.2, 8.41, 12.9], [4.2, 8.41, 15.87], [6.31, 10.51, 15.87], [6.31, 10.51, 18.85], [4.2, 8.41, 18.85], [4.2, 8.41, 21.82], [6.31, 10.51, 21.82], [6.17, 10.52, 24.98], [4.18, 8.52, 24.85], [4.12, 8.24, 27.63], [-2.04, 2.15, 27.85], [2.31, 8.98, 53.56], [-0.33, 8.8, 52.7], [3.1, 5.39, 52.78], [-0.39, 11.68, 51.61], [3.61, 7.67, 51.54], [-3.4, 11.87, 50.59], [0.36, 8.13, 50.32], [5.37, 5.92, 49.51], [0.39, 10.87, 49.28], [-2.3, 10.78, 48.45], [3.3, 7.99, 47.52], [3.18, 5.3, 46.72], [-0.23, 8.71, 46.53], [-2.44, 13.72, 45.65], [2.15, 9.13, 45.39], [-2.16, 10.65, 44.59], [2.43, 6.05, 44.35], [0.23, 11.05, 43.46], [5.21, 6.05, 43.28], [-3.3, 11.79, 42.47], [2.31, 8.98, 41.53], [-0.39, 8.85, 40.74], [3.04, 5.46, 40.56], [-0.37, 11.66, 39.66], [3.46, 7.84, 39.41], [-3.44, 11.92, 38.62], [0.36, 8.12, 38.36], [5.37, 5.92, 37.49], [0.39, 10.91, 37.3], [-2.3, 10.78, 36.5], [3.21, 7.95, 35.57], [3.18, 5.21, 34.77], [-0.26, 8.7, 34.48], [-2.53, 13.73, 33.69], [2.29, 9.05, 33.39], [-1.77, 10.18, 32.79], [2.39, 6.02, 32.38], [0.25, 10.97, 31.29], [5.15, 6.09, 31.34], [-3.53, 11.91, 30.51], [-0.49, 6.18, 53.56], [-3.13, 6.0, 52.7], [0.3, 2.58, 52.78], [-3.19, 8.87, 51.61], [0.81, 4.87, 51.54], [-6.2, 9.07, 50.59], [-2.44, 5.32, 50.32], [2.57, 3.12, 49.51], [-2.41, 8.07, 49.28], [-5.1, 7.98, 48.45], [0.49, 5.18, 47.52], [0.38, 2.5, 46.72], [-3.03, 5.91, 46.53], [-5.24, 10.92, 45.65], [-0.65, 6.33, 45.39], [-4.96, 7.84, 44.59], [-0.37, 3.24, 44.35], [-2.57, 8.25, 43.46], [2.41, 3.25, 43.28], [-6.11, 8.99, 42.47], [-0.5, 6.18, 41.53], [-3.19, 6.05, 40.74], [0.23, 2.65, 40.56], [-3.17, 8.85, 39.66], [0.66, 5.03, 39.41], [-6.25, 9.12, 38.62], [-2.44, 5.32, 38.36], [2.57, 3.12, 37.49], [-2.41, 8.11, 37.3], [-5.1, 7.98, 36.5], [0.47, 5.21, 35.58], [0.35, 2.44, 34.81], [-3.01, 5.85, 34.54], [-5.33, 10.95, 33.71], [-0.62, 6.1, 33.39], [-4.74, 7.59, 32.68], [-0.5, 3.27, 32.48], [-2.53, 8.15, 31.3], [2.31, 3.25, 31.35], [-6.07, 8.89, 30.68], [-3.29, 3.37, 53.56], [2.48, 11.6, 52.7], [5.9, 8.19, 52.78], [-5.99, 6.07, 51.61], [-1.99, 2.07, 51.54], [-0.6, 14.68, 50.59], [3.16, 10.93, 50.32], [-0.24, 0.31, 49.51], [-5.21, 5.27, 49.28], [0.5, 13.59, 48.45], [-2.31, 2.38, 47.52], [5.98, 8.11, 46.72], [2.57, 11.52, 46.53], [-8.05, 8.12, 45.65], [-3.45, 3.52, 45.39], [0.64, 13.45, 44.59], [5.24, 8.85, 44.35], [-5.37, 5.45, 43.46], [-0.39, 0.45, 43.28], [-0.5, 14.6, 42.47], [-3.3, 3.38, 41.53], [2.41, 11.66, 40.74], [5.84, 8.26, 40.56], [-5.97, 6.05, 39.66], [-2.15, 2.23, 39.41], [-0.64, 14.73, 38.62], [3.17, 10.92, 38.36], [-0.23, 0.31, 37.49], [-5.21, 5.3, 37.3], [0.5, 13.59, 36.5], [6.05, 10.75, 35.63], [5.95, 8.03, 34.79], [2.55, 11.44, 34.53], [-8.11, 8.13, 33.8], [-3.4, 3.4, 33.45], [0.82, 13.19, 32.66], [5.17, 8.9, 32.45], [-5.31, 5.33, 31.39], [-0.28, 0.28, 31.34], [-0.48, 14.51, 30.66]], "relaxed_positions_A": [[-2.1, 6.47, 7.1], [4.2, 12.49, 6.92], [-4.21, 4.3, 9.76], [-2.1, 6.2, 9.88], [-2.1, 6.31, 12.9], [-4.2, 4.2, 12.9], [4.2, 12.61, 15.87], [-2.1, 6.31, 15.87], [-2.1, 6.31, 18.85], [4.2, 12.61, 18.85], [4.2, 12.61, 21.82], [-2.1, 6.31, 21.82], [-2.22, 6.24, 24.99], [-4.18, 4.24, 24.87], [3.96, 12.6, 27.64], [-2.02, 6.28, 27.83], [-2.1, 10.68, 7.1], [-4.2, 8.29, 6.92], [-4.21, 8.5, 9.76], [-2.1, 10.41, 9.88], [-2.1, 10.51, 12.9], [-4.2, 8.41, 12.9], [-4.2, 8.41, 15.87], [-2.1, 10.51, 15.87], [-2.1, 10.51, 18.85], [-4.2, 8.41, 18.85], [-4.2, 8.41, 21.82], [-2.1, 10.51, 21.82], [-2.1, 10.33, 24.94], [-4.14, 8.41, 24.88], [-4.42, 8.32, 27.67], [-2.0, 10.44, 27.7], [2.1, 2.27, 7.1], [0.0, 16.69, 6.92], [-0.0, 0.09, 9.76], [-6.3, 10.41, 9.88], [2.1, 2.1, 12.9], [0.0, 0.0, 12.9], [0.0, 0.0, 15.87], [2.1, 2.1, 15.87], [2.1, 2.1, 18.85], [0.0, 0.0, 18.85], [0.0, 0.0, 21.82], [2.1, 2.1, 21.82], [2.0, 2.06, 24.9], [-8.38, 8.46, 24.88], [8.16, 8.37, 27.66], [-6.22, 10.53, 27.69], [2.1, 6.47, 7.1], [0.0, 4.08, 6.92], [-0.0, 4.3, 9.76], [2.1, 6.2, 9.88], [2.1, 6.31, 12.9], [0.0, 4.2, 12.9], [0.0, 4.2, 15.87], [2.1, 6.31, 15.87], [2.1, 6.31, 18.85], [0.0, 4.2, 18.85], [0.0, 4.2, 21.82], [2.1, 6.31, 21.82], [2.11, 6.11, 25.0], [0.06, 4.21, 24.86], [-0.19, 4.12, 27.63], [2.19, 6.27, 27.86], [2.1, 10.68, 7.1], [0.0, 8.29, 6.92], [-0.0, 8.5, 9.76], [2.1, 10.41, 9.88], [2.1, 10.51, 12.9], [0.0, 8.41, 12.9], [0.0, 8.41, 15.87], [2.1, 10.51, 15.87], [2.1, 10.51, 18.85], [0.0, 8.41, 18.85], [0.0, 8.41, 21.82], [2.1, 10.51, 21.82], [2.02, 10.4, 24.98], [0.06, 8.41, 24.87], [0.01, 8.13, 27.65], [2.09, 10.6, 27.82], [-6.3, 6.47, 7.1], [0.0, 12.49, 6.92], [-0.0, 12.7, 9.76], [2.1, 14.61, 9.88], [2.1, 14.71, 12.9], [0.0, 12.61, 12.9], [0.0, 12.61, 15.87], [2.1, 14.71, 15.87], [2.1, 14.71, 18.85], [0.0, 12.61, 18.85], [0.0, 12.61, 21.82], [2.1, 14.71, 21.82], [1.96, 14.68, 24.96], [-0.0, 12.67, 24.87], [-0.09, 12.41, 27.66], [-6.31, 6.34, 27.74], [6.31, 6.47, 7.1], [-4.2, 12.49, 6.92], [4.2, 4.3, 9.76], [-2.1, 14.61, 9.88], [-2.1, 14.71, 12.9], [4.2, 4.2, 12.9], [-4.2, 12.61, 15.87], [-2.1, 14.71, 15.87], [-2.1, 14.71, 18.85], [-4.2, 12.61, 18.85], [-4.2, 12.61, 21.82], [-2.1, 14.71, 21.82], [-2.19, 14.59, 24.87], [-4.15, 12.61, 24.81], [-4.12, 12.31, 27.71], [6.25, 6.38, 27.67], [-2.1, 2.27, 7.1], [4.2, 8.29, 6.92], [4.2, 8.5, 9.76], [6.31, 10.41, 9.88], [6.31, 10.51, 12.9], [4.2, 8.41, 12.9], [4.2, 8.41, 15.87], [6.31, 10.51, 15.87], [6.31, 10.51, 18.85], [4.2, 8.41, 18.85], [4.2, 8.41, 21.82], [6.31, 10.51, 21.82], [6.15, 10.47, 24.99], [4.19, 8.47, 24.86], [4.11, 8.22, 27.62], [-2.09, 2.15, 27.84], [2.28, 8.95, 53.51], [-0.36, 8.77, 52.66], [3.07, 5.36, 52.73], [-0.42, 11.65, 51.56], [3.58, 7.64, 51.49], [-3.43, 11.84, 50.54], [0.33, 8.1, 50.28], [5.34, 5.89, 49.46], [0.36, 10.84, 49.23], [-2.33, 10.75, 48.4], [3.26, 7.96, 47.47], [3.15, 5.27, 46.67], [-0.26, 8.68, 46.48], [-2.47, 13.69, 45.6], [2.12, 9.1, 45.34], [-2.19, 10.62, 44.54], [2.4, 6.02, 44.3], [0.2, 11.02, 43.41], [5.18, 6.02, 43.23], [-3.34, 11.76, 42.42], [2.27, 8.95, 41.48], [-0.42, 8.82, 40.69], [3.0, 5.42, 40.51], [-0.4, 11.63, 39.62], [3.43, 7.8, 39.36], [-3.48, 11.89, 38.57], [0.33, 8.09, 38.31], [5.34, 5.89, 37.44], [0.36, 10.88, 37.25], [-2.33, 10.75, 36.45], [3.2, 7.95, 35.54], [3.2, 5.21, 34.74], [-0.27, 8.69, 34.45], [-2.5, 13.75, 33.71], [2.26, 9.04, 33.37], [-1.86, 10.26, 32.71], [2.43, 5.98, 32.36], [0.24, 10.98, 31.29], [5.22, 6.0, 31.31], [-3.43, 11.82, 30.56], [-0.52, 6.15, 53.51], [-3.16, 5.97, 52.66], [0.26, 2.55, 52.73], [-3.22, 8.84, 51.56], [0.78, 4.84, 51.49], [-6.23, 9.04, 50.54], [-2.48, 5.29, 50.28], [2.53, 3.09, 49.46], [-2.44, 8.04, 49.23], [-5.14, 7.95, 48.4], [0.46, 5.15, 47.47], [0.34, 2.47, 46.67], [-3.07, 5.88, 46.48], [-5.28, 10.89, 45.6], [-0.68, 6.3, 45.34], [-4.99, 7.81, 44.54], [-0.4, 3.21, 44.3], [-2.6, 8.22, 43.41], [2.38, 3.22, 43.23], [-6.14, 8.96, 42.42], [-0.53, 6.15, 41.48], [-3.22, 6.02, 40.69], [0.2, 2.62, 40.51], [-3.2, 8.82, 39.62], [0.62, 5.0, 39.36], [-6.28, 9.09, 38.57], [-2.47, 5.29, 38.31], [2.54, 3.08, 37.44], [-2.44, 8.08, 37.25], [-5.14, 7.95, 36.45], [0.46, 5.21, 35.55], [0.33, 2.47, 34.78], [-3.01, 5.86, 34.52], [-5.35, 10.91, 33.72], [-0.62, 6.15, 33.37], [-4.76, 7.59, 32.69], [-0.49, 3.26, 32.44], [-2.57, 8.16, 31.29], [2.4, 3.2, 31.32], [-6.05, 8.85, 30.66], [-3.33, 3.34, 53.51], [2.44, 11.57, 52.66], [5.87, 8.16, 52.73], [-6.02, 6.04, 51.56], [-2.02, 2.04, 51.49], [-0.63, 14.65, 50.54], [3.13, 10.9, 50.28], [-0.27, 0.28, 49.46], [-5.24, 5.24, 49.23], [0.47, 13.56, 48.4], [-2.34, 2.35, 47.47], [5.95, 8.08, 46.67], [2.54, 11.48, 46.48], [-8.08, 8.09, 45.6], [-3.48, 3.49, 45.34], [0.61, 13.42, 44.54], [5.2, 8.82, 44.3], [-5.4, 5.42, 43.41], [-0.42, 0.42, 43.23], [-0.53, 14.57, 42.42], [-3.33, 3.35, 41.48], [2.38, 11.63, 40.69], [5.81, 8.23, 40.51], [-6.0, 6.02, 39.62], [-2.18, 2.2, 39.36], [-0.68, 14.7, 38.57], [3.13, 10.89, 38.31], [-0.27, 0.28, 37.44], [-5.25, 5.27, 37.25], [0.47, 13.56, 36.45], [6.02, 10.78, 35.61], [5.94, 8.06, 34.77], [2.54, 11.43, 34.52], [-8.12, 8.13, 33.77], [-3.41, 3.41, 33.42], [0.81, 13.18, 32.68], [5.16, 8.89, 32.43], [-5.32, 5.32, 31.41], [-0.26, 0.27, 31.31], [-0.44, 14.47, 30.64]], "largest_force_eV_per_A": 0.046}, "notes_on_the_results": {"warnings": ["In r²SCAN's narrower gaps the two crystals' bands overlap, so charge that passes between them may make the offsets too small."]}, "run_times": ["structure search with the learned potential PET-MAD and D3 (248 atoms): 402 s on 16 vCPUs (AMD EPYC).", "r²SCAN+rVV10 potentials and edges of a bulk crystal in our DFT code, 2 runs (2 to 20 atoms): 3 to 27 s each on 16 vCPUs (AMD EPYC).", "HSE06 band edges of a bulk crystal in our DFT code, 2 runs (2 to 20 atoms): 5 to 43 s each on 16 vCPUs (AMD EPYC).", "r²SCAN+rVV10 relaxation of a slab in our DFT code (248 atoms): 805 s on 60 vCPUs (AMD EPYC).", "r²SCAN+rVV10 single point of a slab in our DFT code (248 atoms): 277 s on 60 vCPUs (AMD EPYC).", "r²SCAN+rVV10 relaxation of a slab in our DFT code, 2 runs (120 to 128 atoms): 200 to 237 s each on 16 vCPUs (AMD EPYC).", "r²SCAN+rVV10 single point of a slab in our DFT code, 2 runs (120 to 128 atoms): 141 to 170 s each on 16 vCPUs (AMD EPYC).", "r²SCAN+rVV10 relaxation of a slab in our DFT code, with no result as it stopped with an error, 2 runs: 268 to 325 s each on 16 vCPUs (AMD EPYC, Intel Xeon).", "r²SCAN+rVV10 single point of a slab in our DFT code, with no result as it stopped with an error, 2 runs: 341 to 535 s each on 16 vCPUs (AMD EPYC)."]}